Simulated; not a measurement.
{"formula": "Fr2Sb3", "space_group": "Fmmm", "property": "Bader charges", "method": {"name": "r²SCAN+rVV10, with Bader's analysis of the density", "program": "our DFT code", "known_error": "In our tests on over 100 crystals, our DFT code's and VASP's mean charges of an element differed by 0.01 e in the median, and by about 0.3 e at most, in perchlorates, where our DFT code's match a calculation with all the electrons."}, "notes": ["A Bader charge is not an oxidation state: in a salt it's usually smaller, and in an alloy it also counts how the atoms share the space.", "Our own script averages the atoms' charges, and gives any maximum of the density on a bond between two like atoms of a non-metal or metalloid to those atoms.", "The values leave out spin–orbit coupling.", "The remaining notes are on the crystal's structure and ground state.", "Nearly all the compounds of Fr from which the hull is built are copies of like elements' compounds, so a missing competing phase is likelier than usual."], "caution": "The crystal's structure or ground state is in some doubt; see the notes after the results.", "values": {"mean_charges_e": {"Fr": 0.73, "Sb": -0.48}, "mean_basin_volumes_Å3": {"Fr": 47.8, "Sb": 49.2}}, "structure": {"cell": {"a": 10.039, "b": 11.628, "c": 16.897}, "sites": [["Fr", "8f", 0.25, 0.25, 0.25], ["Fr", "8h", 0, 0.2436, 0], ["Sb", "8i", 0, 0, 0.3353], ["Sb", "16n", 0.2393, 0, 0.4179]], "relaxed_in": "r²SCAN+rVV10", "starting_structure": "a guess, made by putting other elements into another crystal's structure, with its cell estimated from like compounds, by learned potentials and a fit to DFT's volumes"}, "ground_state": {"method": "r²SCAN+rVV10", "program": "our DFT code", "energy_above_hull_meV_per_atom": 18, "magnetic_order": "none"}, "notes_on_the_results": {"notes": ["The remaining notes are on the crystal's structure and ground state.", "In r²SCAN+rVV10, a gap as narrow as this crystal's is often half the real one, or less."]}, "run_times": {"this_property": ["Our DFT code, r²SCAN+rVV10 single point with Bader charges (10 atoms, 96 k-points): 81 s on 4 vCPUs (Intel Xeon)."]}}